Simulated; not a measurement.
{"formula": "Sc3Bi2", "space_group": "P4/m", "property": "Bader charges", "method": {"name": "r²SCAN+rVV10, with Bader's analysis of the density", "program": "our DFT code", "known_error": "In our tests on over 100 crystals, our DFT code's and VASP's mean charges of an element differed by 0.01 e in the median, and by about 0.3 e at most, in perchlorates, where our DFT code's match a calculation with all the electrons."}, "notes": ["Sites are numbered by element in the order of the structure's list, and are given only where an element's atoms differ by 0.05 e or more.", "A Bader charge is not an oxidation state: in a salt it's usually smaller, and in an alloy it also counts how the atoms share the space.", "Our own script averages the atoms' charges, and gives any maximum of the density on a bond between two like atoms of a non-metal or metalloid to those atoms.", "Electrons between the atoms, as in an electride, count as an atom's unless the density has a maximum there.", "The values leave out spin–orbit coupling.", "The remaining notes are on the crystal's structure and ground state.", "r²SCAN+rVV10 can give a metal moments that are too large, or that the real one lacks, and can choose the wrong order."], "caution": "The crystal's structure or ground state is in some doubt; see the notes after the results.", "values": {"mean_charges_e": {"Sc": 1.27, "Bi": -1.91}, "charges_of_unlike_sites_e": {"Sc1": 1.14, "Sc2": 0.92, "Sc3": 1.47, "Sc4": 1.2, "Sc5": 1.37}, "mean_basin_volumes_Å3": {"Sc": 14.7, "Bi": 42.3}}, "structure": {"cell": {"a": 11.109, "c": 4.175}, "sites": [["Sc", "1a", 0, 0, 0], ["Sc", "1d", 0.5, 0.5, 0.5], ["Sc", "2e", 0, 0.5, 0], ["Sc", "4j", 0.32, 0.3677, 0], ["Sc", "4k", 0.1035, 0.7898, 0.5], ["Bi", "4j", 0.0847, 0.2511, 0], ["Bi", "4k", 0.2137, 0.5456, 0.5]], "relaxed_in": "r²SCAN+rVV10", "starting_structure": "a guess, made by putting other elements into another crystal's structure, and relaxing or resizing it with learned potentials"}, "ground_state": {"method": "r²SCAN+rVV10", "program": "our DFT code", "energy_above_hull_meV_per_atom": 43, "magnetic_order": "ferromagnetic", "kind_of_order_is_decided_in_this_method": false}, "notes_on_the_results": {"notes": ["The remaining notes are on the crystal's structure and ground state.", "The magnetic order is undecided, since the lowest states are too close to rank with confidence."]}, "run_times": {"this_property": ["Our DFT code, r²SCAN+rVV10 single point with Bader charges (20 atoms, 192 k-points, spin-polarised): 2.3 min on 16 vCPUs (Intel Xeon)."]}}